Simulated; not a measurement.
{"formula": "LiCmCl4", "space_group": "I4_1/a", "property": "magnetic ground state among collinear orders", "method": {"name": "r²SCAN", "program": "dft", "known_error": "On compounds of Ce, Yb and the actinides in our tests, it told rightly whether a magnet has a net moment or is an antiferromagnet in 29 of 41, and gave moments to 30 of 43 that have no magnetic order."}, "notes": ["The moments are spins alone, and a site's is that within a sphere whose radius is about 0.4 of its atom's shortest bond.", "The values with spin–orbit coupling rest on a further run, with no atom moved and the spins started along c. All the others leave it out.", "Nearly all the compounds of Cm from which the hull is built are copies of like elements' compounds, so a missing competing phase is likelier than usual.", "The gap of a halide in r²SCAN is typically 25 to 35% too narrow, by our tests.", "With spin–orbit coupling a gap in r²SCAN is usually too narrow, so it needn't be nearer the real one than the gap without."], "caution": "Some of these results are doubtful; see the notes after them.", "structure": {"origin_choice": 2, "cell": {"a": 6.513, "c": 13.341}, "sites": [["Li", "4a", 0, 0.25, 0.125], ["Cm", "4b", 0, 0.25, 0.625], ["Cl", "16f", 0.1684, 0.0307, 0.795]], "relaxed_in": "r²SCAN", "starting_structure": "a guess, made by putting other elements into another crystal's structure, with its cell estimated from like compounds, by learned potentials and a fit to DFT's volumes"}, "values": {"magnetic_order": "ferromagnetic", "kind_of_order_is_decided_in_this_method": false, "net_moment_μB_per_formula_unit": 7.0, "magnetisation_T": 0.58, "site_moments_μB": {"Cm": 6.75}, "with_spin_orbit": {"sizes_of_spin_moments_μB": {"Cm": 6.58}, "net_spin_moment_μB_per_formula_unit": 6.84}, "without_it_on_the_same_k_points": {"sizes_of_spin_moments_μB": {"Cm": 6.75}, "net_spin_moment_μB_per_formula_unit": 7.0}, "list_of_orders": [{"order": "parallel spins", "energy_meV_per_magnetic_atom": 0}, {"order": "spins opposed in 1/4 of the Cm–Cm pairs at 4.66 Å and half at 6.51 Å", "energy_meV_per_magnetic_atom": 0.1}, {"order": "spins opposed in half of the Cm–Cm pairs at 4.66 Å and none at 6.51 Å", "energy_meV_per_magnetic_atom": 0.3}, {"order": "spins opposed in half of the Cm–Cm pairs at 4.66 Å and all at 6.51 Å", "energy_meV_per_magnetic_atom": 0.3}, {"order": "spins opposed in all of the Cm–Cm pairs at 4.66 Å and none at 6.51 Å", "energy_meV_per_magnetic_atom": 0.6}]}, "ground_state": {"method": "r²SCAN", "program": "dft", "energy_above_hull_meV_per_atom": 5}, "notes_on_the_results": {"notes": ["By their coarse meshes of k-points, the list's energies can be several meV off.", "The lowest orders that were compared lie within 1 meV per magnetic atom of each other, so in this method the crystal would order only below about 10 K, if at all, unless other pairs of spins couple more strongly.", "The magnetic order is undecided, since the lowest states are too close to rank with confidence. One of them has opposed spins and no net moment, and the values are for another.", "This is the lowest state found from six collinear starts. The list's distances and energies, per Cm, are from rougher runs with fewer k-points, on the structure relaxed from parallel spins. With the full k-points, and relaxed only where that promised a gain, the best other state lies 0.1 meV per Cm higher. In the rougher runs, an opposed order at +0.6 meV per Cm has a gap in r²SCAN that is 0.13 eV wider than parallel spins'. The list leaves out further states, from +0.4 up."]}}